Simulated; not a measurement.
{"series": "Adsorption of SiMe3Cl on bare TiO₂ and SrTiO₃", "what_changes": "the form and face", "about": "These values are gathered from the members' own records, and the series may have further members that aren't given here. A pair of members is compared in the methods that have both. The methods disagree on it if two put it in opposite orders, each by more than any stated margin, and it's otherwise too close to tell if one is within that margin. Signs are counted likewise. A percentage is null where the mean size is within the margin. Agreement between methods doesn't show that they're right.", "quantities": [{"quantity": "adsorption energy, in eV", "methods_and_checks": ["Plane-wave PAW DFT, with one adsorbate in a periodic slab's cell. A learned potential proposed the poses, r²SCAN+rVV10 relaxed the best, and the other functionals took its lowest structure, which they relaxed again on metals and left as it was elsewhere, so another form may be lower in them. Each value is for the lowest structure found in which the adsorbate stays whole, counted from the clean slab and the free adsorbate, and is negative for binding. A member that reacted in every start, or in effect in its lowest structure, is missing. Reactions weren't searched for and no barrier was calculated, so a member with no remark on a lower product may be only metastable too. Members can also differ in their cell, as each one's coverage shows, and unlike surfaces in their slab's thickness and in how fully they're ended."], "members": [{"member": "bare rutile TiO₂(110)", "note": "0.9 per nm²; Cl bonded to the surface's Ti at 2.76 Å; the search also met a lower product of a reaction, at -1.74 eV in r²SCAN+rVV10; its class is unchecked against measurements", "r²SCAN+rVV10": -0.93, "rev-vdW-DF2": -0.78, "RPBE-D3": -0.83, "HSE06-D3": -1.1, "ωB97M-V": -1.0}, {"member": "bare anatase TiO₂(101)", "note": "0.9 per nm²; Cl bonded to the surface's Ti at 2.78 Å; the search also met a lower product of a reaction, at -1.34 eV in r²SCAN+rVV10; its class is unchecked against measurements", "r²SCAN+rVV10": -0.75, "rev-vdW-DF2": -0.61, "RPBE-D3": -0.66, "HSE06-D3": -0.89, "ωB97M-V": -0.8}, {"member": "bare anatase TiO₂(001)", "note": "0.8 per nm²; Cl bonded to the surface's Ti at 2.67 Å; counted from a metastable form of the clean slab; the search also met a lower product of a reaction, at -2.40 eV in r²SCAN+rVV10; its class is unchecked against measurements", "r²SCAN+rVV10": -0.75, "rev-vdW-DF2": -0.58, "RPBE-D3": -0.65, "HSE06-D3": -0.88, "ωB97M-V": -0.77}, {"member": "bare tetragonal SrTiO₃(001), TiO₂-ended", "note": "0.8 per nm²; Cl bonded to the surface's Ti at 2.70 Å; the search also met a lower product of a reaction, at -2.08 eV in r²SCAN+rVV10; its class is unchecked against measurements", "r²SCAN+rVV10": -0.81, "rev-vdW-DF2": -0.65, "RPBE-D3": -0.74, "HSE06-D3": -1.01, "ωB97M-V": -0.86}, {"member": "bare tetragonal SrTiO₃(001), SrO-ended", "note": "0.8 per nm²; Cl bonded to the surface's Sr at 3.27 Å; the search also met a lower product of a reaction, at -2.82 eV in r²SCAN+rVV10; its class is unchecked against measurements", "r²SCAN+rVV10": -0.64, "rev-vdW-DF2": -0.55, "RPBE-D3": -0.72, "HSE06-D3": -0.9, "ωB97M-V": -0.65}], "agreement": {"margin": 0.05, "all methods": {"on_each_member's_sign": {"agree": 5, "disagree": 0}, "on_each_pair's_order": {"agree": 5, "disagree": 2, "too_close_to_tell": 3}}, "rev-vdW-DF2 against r²SCAN+rVV10": {"on_each_member's_sign": {"agree": 5, "disagree": 0}, "on_each_pair's_order": {"agree": 7, "disagree": 0, "too_close_to_tell": 3}, "mean_difference": 0.142, "mean_absolute_difference_as_percent_of_the_mean_size": 18.3, "mean_absolute_difference_in_changes_between_members_as_percent_of_their_mean_size": 28.1}, "RPBE-D3 against r²SCAN+rVV10": {"on_each_member's_sign": {"agree": 5, "disagree": 0}, "on_each_pair's_order": {"agree": 6, "disagree": 2, "too_close_to_tell": 2}, "mean_difference": 0.056, "mean_absolute_difference_as_percent_of_the_mean_size": 11.3, "mean_absolute_difference_in_changes_between_members_as_percent_of_their_mean_size": 60.9}, "HSE06-D3 against r²SCAN+rVV10": {"on_each_member's_sign": {"agree": 5, "disagree": 0}, "on_each_pair's_order": {"agree": 7, "disagree": 0, "too_close_to_tell": 3}, "mean_difference": -0.18, "mean_absolute_difference_as_percent_of_the_mean_size": 23.2, "mean_absolute_difference_in_changes_between_members_as_percent_of_their_mean_size": 50.0}, "ωB97M-V against r²SCAN+rVV10": {"on_each_member's_sign": {"agree": 5, "disagree": 0}, "on_each_pair's_order": {"agree": 9, "disagree": 0, "too_close_to_tell": 1}, "mean_difference": -0.04, "mean_absolute_difference_as_percent_of_the_mean_size": 5.2, "mean_absolute_difference_in_changes_between_members_as_percent_of_their_mean_size": 23.4}}}]}